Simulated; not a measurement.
{"formula": "K2GeO2", "space_group": "P-1", "property": "Bader charges", "method": {"name": "r²SCAN, with Bader's analysis of the density", "program": "our DFT code", "known_error": "In our tests on over 100 crystals, our DFT code's and VASP's mean charges of an element differed by 0.01 e in the median, and by about 0.3 e at most, in perchlorates, where our DFT code's match a calculation with all the electrons."}, "notes": ["A Bader charge is not an oxidation state: in a salt it's usually smaller, and in an alloy it also counts how the atoms share the space.", "Our own script averages the atoms' charges, and gives any maximum of the density on a bond between two like atoms of a non-metal or metalloid to those atoms.", "The remaining notes are on the crystal's structure and ground state.", "The gap in r²SCAN is typically 20 to 30% too narrow, by our tests."], "structure": {"cell": {"a": 6.84, "b": 7.122, "c": 9.791, "alpha": 74.93, "beta": 72.36, "gamma": 61.99}, "sites": [["K", "2i", 0.0044, 0.2414, 0.0243], ["K", "2i", 0.025, 0.5316, 0.6802], ["K", "2i", 0.4598, 0.4252, 0.3663], ["K", "2i", 0.486, 0.9588, 0.2943], ["Ge", "2i", 0.0621, 0.0485, 0.6083], ["Ge", "2i", 0.4846, 0.6894, 0.0351], ["O", "2i", 0.1863, 0.8219, 0.4883], ["O", "2i", 0.2161, 0.2063, 0.5175], ["O", "2i", 0.3109, 0.398, 0.8555], ["O", "2i", 0.346, 0.4889, 0.1154]], "relaxed_in": "r²SCAN", "starting_structure": "a guess, made by putting other elements into another crystal's structure, and relaxing or resizing it with learned potentials"}, "values": {"mean_charges_e": {"K": 0.82, "Ge": 1.12, "O": -1.38}, "mean_basin_volumes_Å3": {"K": 20.6, "Ge": 24.2, "O": 17.0}}, "ground_state": {"method": "r²SCAN", "program": "our DFT code", "energy_above_hull_meV_per_atom": 51, "magnetic_order": "none"}, "run_times": {"this_property": ["Our DFT code, r²SCAN single point with Bader charges (20 atoms, 120 k-points): 24 s on 16 vCPUs (Intel Xeon)."]}}